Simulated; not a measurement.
{"film": "amorphous In–Zn oxide (In:Zn = 1:3)", "defect": "an oxygen vacancy", "series": "Oxygen vacancies in amorphous In–Zn oxide (In:Zn = 1:3), from site to site", "method": "Plane-wave PAW DFT in our DFT code, at the one k-point (¼, ¼, ¼) and at the film's own fixed lattice. r²SCAN found the structures, with the middle of a smooth cutoff at 330 eV in the searches and then at 540 eV. HSE06, DD-PBE0 and HISS are single points at those structures, at 510 eV. DD-PBE0 has 1/ε∞ = 0.252 of exact exchange, by the film's calculated ε∞, and HISS is a double range-separated hybrid. An even number of electrons was relaxed without spin, and then tested for a lower magnetic state in r²SCAN, but in the hybrids only at saddles with a narrow gap. \"HSE06, relaxed\" is no single point, but has each structure converged again in HSE06. At each charge DFT relaxed starting structures about the site, and for a full shell that stayed there a learned potential proposed more. The lowest form at the site was taken, which needn't be the lowest in the cell. Where hops were searched, it then settled, step by step, into any lower minimum that it reaches with its electrons kept, either over less than 0.2 eV or, if that minimum is no hop away, by a way no higher than its lowest hop. Values are for the settled form unless they say otherwise. A vacancy lies at that O site of the perfect film which is left over when all O are matched to those by the least movement, so it can move while trapped electrons stay on some of the same metals. An ionised one often settles at another site, and its main level then includes that move. Annealing, which wasn't done, would let an ionised one find lower sites and the glass close up further about it, and so raise its levels. A hop moves an O or H by over 1.5 Å to another site, or changes what an H is bonded to. It keeps any trapped electrons at every minimum and saddle on its way, and in r²SCAN has a barrier back of at least 0.15 eV. Its barrier is r²SCAN's highest saddle over the start, with no zero-point energy or correction for images. Where it has several, those within 0.1 eV of that one were tested too, and some lower ones, as where its prefactor is large. Its rate adds the waiting time over any of them that lengthens the wait by a quarter or more in some method. An untested one may still be the slowest. A rate is along that one way, and counts no time in any minimum but the start. A hop's end may fall further. A single hop may be undone, so these aren't the activation energies of diffusion. Climbing-image nudged elastic bands (NEBs) ran towards the likeliest neighbouring minima. A saddle was sought at each hump, and any that converged was relaxed down both sides, until saddles, or NEBs with no hump, joined the two ends, or a few rounds had run. The lowest hops found are given, with each sort of end in turn. Rates are from harmonic transition-state theory with quantum modes and no thermal expansion, times Skodje and Truhlar's tunnelling factor for a parabolic barrier. A prefactor is one saddle's rate divided by exp(−barrier/kT), so it includes the zero-point energy, which the barrier leaves out. Every method's rate has r²SCAN's prefactor, in which any other mode within 15 cm⁻¹ of zero counts as 15. The modes are the whole cell's, at the lower cutoff. Structures and charges are r²SCAN's. In, Ga and Zn count as bonded to O within 2.65, 2.35 and 2.5 Å, and to H within 2.45, 2.2 and 2.25. A bond to O is broken or made if it passes that by 0.15 Å on both sides. Coordinates are in Å from the O, the vacant site, the H or the middle of two H.", "film's_making": "The film is modelled by 7 cubic, periodic and stoichiometric cells of 153 atoms, with no surface and no hydrogen of their own. A learned potential cooled each from a melt, at 30 K/ps from 1,900 to 700 K, at no pressure. Most compositions were cooled more slowly, but those like this one then tend to crystallise. 3 more of this film's cells were dropped for beginning to crystallise. r²SCAN relaxed the cells to zero pressure, though a cube keeps a shear stress of about 1 GPa, and aged them: it put a vacancy (neutral, and +2) or a proton at each O, or a hydride beside each metal atom, relaxed, undid that and relaxed again, and kept any form that was over 0.04 eV lower with no O–O or metal–metal bond. A wider search can still find lower ones. A sputtered or ALD film isn't made so, and its structure may differ.", "known_errors": "At 34 sites r²SCAN's search was repeated with twice the effort and another seed. Of their 50 lowest barriers, 37 stayed within 0.05 eV. The rest moved by a median of 24%, and three several-fold, mostly as the defect began in another form. At the full cutoff and with opposite finite differences, 12 hops' r²SCAN prefactors moved by 0.08 of a decade (root mean square; 20%), but the harmonic approximation itself wasn't tested. Converged again in cells eight times as large, in r²SCAN at the lower cutoff, 61 barriers moved by 0.10 eV (root mean square; 12% of their mean), and most where the defect rearranges the film widely. Nine more had saddles whose filled level lay over r²SCAN's conduction edge or within 0.3 eV of it, and at least four of those ionised. Even with their electrons kept at the defect, the nine fell by 25% on average (17% in HSE06 at those structures), and two by over 75%. At the same structures, 31 r²SCAN barriers differed in VASP by 0.05 eV (root mean square; 6%). Against the RPA at the same structures, 36 barriers of defects with H were on average 12% lower in r²SCAN, and 7 to 8% in HSE06 and DD-PBE0, while HISS's scattered by 12%. For 24 of bare vacancies, the root mean square difference was 5% in HSE06 and DD-PBE0, 10% in r²SCAN and 14% in HISS. ", "lab_check": "We found no measured barrier or rate that is known to be this defect's, so these values are unchecked. Models of films' anneals and transistors' drift that were built on like calculations have missed their tests against measurements.", "cell": {"atoms": "In18 Zn54 O81", "side_Å": 12.42, "film's_density_g/cm³": 6.03}, "site": "cell 7, site 93 (In2Zn2), an O that was chosen at random, apart from its cell's others", "charges": [{"charge": "+2", "start": {"vacant_O_site_in_the_perfect_film": {"its_metals_(and_how_many_O_each_has)": "Zn at 1.99 Å (4 O), In at 2.13 Å (6 O), In at 2.17 Å (5 O), Zn at 2.29 Å (5 O)", "Bader_charge_e": -1.28, "electron's_potential_energy_over_the_mean_at_O_eV": 0.23}}, "search": "12 relaxations at neighbouring places, 21 NEBs and 21 saddles", "hops": [{"hop": "the vacancy moves", "saddles_on_the_way": 1, "film's_change": {"furthest_move": "O by 1.71 Å", "move_over_0.5_Å": "2 O", "bonds_broken": "1 In–O", "bonds_made": "1 In–O and 2 Zn–O"}, "saddle": {"its_unstable_mode_moves_most": "O", "moving_O's_metals": "In at 2.00 Å (4 O), In at 2.15 Å (6 O)", "atoms_within_3.5_Å_of_the_moving_O_xyz": "O 0.00 0.00 0.00; In 1.20 -1.00 1.26; In -1.60 0.25 -1.42; In 1.55 1.29 -2.02; O -1.62 2.43 -0.28; In -2.23 1.25 1.45; O -2.99 -0.32 0.18; O -0.37 1.41 -2.64; O 1.76 2.65 -0.48; O 1.56 0.01 2.98; O -1.50 -1.57 -2.57; O 1.69 -0.71 -2.87; Zn 2.93 -1.14 -1.41", "imaginary_wavenumber_cm⁻¹": 126}, "end": {"metals_about_the_emptied_site": "In3Zn"}, "end_over_the_start_eV": {"r²SCAN": -0.08, "HSE06": 0.01, "DD-PBE0": 0.01, "HISS": 0.15, "HSE06, relaxed": 0.01}, "barrier_eV": {"r²SCAN": 0.21, "HSE06": 0.29, "DD-PBE0": 0.3, "HISS": 0.41, "HSE06, relaxed": 0.3}, "barrier's_range_across_methods": {"eV": 0.19, "percent_of_their_mean": 64}, "zero-point_change_eV": -0.04, "rates": {"100 °C": {"prefactor_THz": 18.0, "log10_of_the_rate_per_second": {"r²SCAN": 10.4, "HSE06": 9.3, "DD-PBE0": 9.3, "HISS": 7.8, "HSE06, relaxed": 9.3}, "range_in_decades": 2.6}, "250 °C": {"prefactor_THz": 16.0, "log10_of_the_rate_per_second": {"r²SCAN": 11.1, "HSE06": 10.4, "DD-PBE0": 10.3, "HISS": 9.3, "HSE06, relaxed": 10.3}, "range_in_decades": 1.9}, "400 °C": {"prefactor_THz": 15.0, "log10_of_the_rate_per_second": {"r²SCAN": 11.6, "HSE06": 11.0, "DD-PBE0": 10.9, "HISS": 10.1, "HSE06, relaxed": 11.0}, "range_in_decades": 1.4}}}, {"hop": "the vacancy moves", "saddles_on_the_way": 4, "film's_change": {"furthest_move": "O by 2.96 Å", "move_over_0.5_Å": "7 O, 2 In and 2 Zn", "bonds_broken": "4 In–O and 4 Zn–O", "bonds_made": "5 In–O and 5 Zn–O"}, "saddle": {"its_unstable_mode_moves_most": "O", "moving_O's_metals": "Zn at 1.96 Å (4 O), Zn at 1.98 Å (4 O), In at 2.18 Å (5 O)", "atoms_within_3.5_Å_of_the_moving_O_xyz": "O 0.00 0.00 0.00; Zn -1.68 -0.14 1.00; Zn -1.21 -0.58 -1.46; In 1.77 0.35 -1.23; O 1.84 -1.77 -1.02; In 1.28 -2.45 0.88; O -2.34 -1.70 -0.17; O 2.45 1.66 0.20; Zn 0.96 2.76 0.79; O -1.83 1.01 -2.29; O -2.70 1.62 0.71; O -1.68 -0.24 2.87; Zn -0.13 0.98 3.20; O -0.73 -2.19 -2.46; Zn 2.86 0.62 1.78; In -1.91 2.70 -1.10", "imaginary_wavenumber_cm⁻¹": 99}, "end": {"metals_about_the_emptied_site": "InZn3"}, "end_over_the_start_eV": {"r²SCAN": -0.64, "HSE06": -0.55, "DD-PBE0": -0.54, "HISS": -0.43}, "barrier_eV": {"r²SCAN": 0.48, "HSE06": 0.5, "DD-PBE0": 0.5, "HISS": 0.52, "HSE06, relaxed": 0.49}, "barrier's_range_across_methods": {"eV": 0.04, "percent_of_their_mean": 7}, "zero-point_change_eV": 0.03, "other_saddles_that_slow_it": [{"over_r²SCAN's_highest_eV": {"r²SCAN": -0.02, "HSE06": -0.08, "DD-PBE0": -0.08, "HISS": -0.15}, "imaginary_wavenumber_cm⁻¹": 41, "zero-point_change_eV": 0.02, "prefactor_THz": {"100 °C": 0.64, "250 °C": 0.7, "400 °C": 0.72}}], "rates": {"100 °C": {"prefactor_THz": 0.53, "log10_of_the_rate_per_second": {"r²SCAN": 5.1, "HSE06": 5.0, "DD-PBE0": 5.0, "HISS": 4.7, "HSE06, relaxed": 5.0}, "range_in_decades": 0.4}, "250 °C": {"prefactor_THz": 0.59, "log10_of_the_rate_per_second": {"r²SCAN": 7.0, "HSE06": 6.9, "DD-PBE0": 6.9, "HISS": 6.8, "HSE06, relaxed": 7.0}, "range_in_decades": 0.2}, "400 °C": {"prefactor_THz": 0.62, "log10_of_the_rate_per_second": {"r²SCAN": 8.0, "HSE06": 8.0, "DD-PBE0": 8.0, "HISS": 7.9, "HSE06, relaxed": 8.0}, "range_in_decades": 0.1}}, "notes": ["At the end, relaxing in HSE06 led to another structure, with a move of 1.0 Å, so that has no value.", "Its rates count the other saddle given too, while the barrier and the prefactor beside them are those of r²SCAN's highest alone. A height over it is from single points at both saddles, as the search left them, with spin tested only at a narrow gap. Relaxed HSE06 takes HSE06's."]}, {"hop": "the vacancy moves", "saddles_on_the_way": 1, "film's_change": {"furthest_move": "O by 2.05 Å", "move_over_0.5_Å": "3 O and 2 Zn", "bonds_broken": "3 Zn–O", "bonds_made": "1 In–O and 2 Zn–O"}, "saddle": {"its_unstable_mode_moves_most": "O", "moving_O's_metals": "Zn at 1.87 Å (4 O), In at 1.98 Å (4 O)", "atoms_within_3.5_Å_of_the_moving_O_xyz": "O 0.00 0.00 0.00; Zn 0.07 1.74 0.68; In 0.78 -0.93 -1.56; Zn 2.15 -0.29 1.72; O -0.76 -2.05 1.77; Zn -0.53 -0.36 2.82; O 1.91 1.84 1.36; O -0.97 1.55 2.37; In -2.51 1.29 -1.23; O -1.15 2.82 -0.49; Zn -2.53 -1.58 1.09; O 0.88 -2.94 -1.00; O -3.33 0.23 0.70; O 0.38 -0.32 -3.46", "imaginary_wavenumber_cm⁻¹": 185}, "end": {"metals_about_the_emptied_site": "InZn2"}, "end_over_the_start_eV": {"r²SCAN": 0.21, "HSE06": 0.32, "DD-PBE0": 0.32, "HISS": 0.48, "HSE06, relaxed": 0.33}, "barrier_eV": {"r²SCAN": 0.82, "HSE06": 0.92, "DD-PBE0": 0.92, "HISS": 1.06, "HSE06, relaxed": 0.91}, "barrier's_range_across_methods": {"eV": 0.24, "percent_of_their_mean": 26}, "zero-point_change_eV": -0.03, "rates": {"100 °C": {"prefactor_THz": 24.0, "log10_of_the_rate_per_second": {"r²SCAN": 2.3, "HSE06": 1.0, "DD-PBE0": 1.0, "HISS": -0.9, "HSE06, relaxed": 1.0}, "range_in_decades": 3.3}, "250 °C": {"prefactor_THz": 21.0, "log10_of_the_rate_per_second": {"r²SCAN": 5.5, "HSE06": 4.5, "DD-PBE0": 4.5, "HISS": 3.1, "HSE06, relaxed": 4.5}, "range_in_decades": 2.3}, "400 °C": {"prefactor_THz": 20.0, "log10_of_the_rate_per_second": {"r²SCAN": 7.2, "HSE06": 6.5, "DD-PBE0": 6.4, "HISS": 5.4, "HSE06, relaxed": 6.5}, "range_in_decades": 1.8}}}]}, {"charge": "0", "start": {"vacant_O_site_in_the_perfect_film": {"its_metals_(and_how_many_O_each_has)": "Zn at 1.99 Å (4 O), In at 2.13 Å (6 O), In at 2.17 Å (5 O), Zn at 2.29 Å (5 O)", "Bader_charge_e": -1.28, "electron's_potential_energy_over_the_mean_at_O_eV": 0.23}, "trapped_electrons": {"of_the_highest_filled_level": "In with 3 O has 17% (and gains 0.64 e), In with 5 O has 13% (and gains 0.40 e)", "closest_of_those_metals": "In–In at 3.04 Å, against 3.78 in the perfect film"}}, "search": "13 relaxations at neighbouring places, 11 NEBs and 24 saddles", "ionising": "It can give electrons to the conduction band. In r²SCAN the lowest such way found has its top 0.18 eV over the start. That is only an upper bound, and has no rate, since the band lies well over its true edge at this k-point.", "hops": "None with a converged saddle and its electrons trapped all the way was found within about 3.5 eV, which doesn't show that there is none."}], "note_on_the_runs": "A run of rough relaxations has up to four, with the time of all and the steps of the longest.", "run_times": ["rough r²SCAN relaxations of a search, in our DFT code, 7 runs (152 atoms): 40 to 456 s each on 8 vCPUs (AMD EPYC).", "rough r²SCAN bands, with their saddles and descents, in our DFT code, 32 runs (152 atoms): 124 to 1,415 s each on 8 vCPUs (AMD EPYC, Intel Xeon).", "r²SCAN saddle search and single point, in our DFT code, 4 runs (152 atoms): 193 to 518 s each on 8 vCPUs (AMD EPYC, Intel Xeon).", "single points in HSE06, DD-PBE0, HISS, with the search for lower states, in our DFT code, 6 runs (152 atoms): 32 to 35 s each on one H200.", "HSE06 saddle search and single point, in our DFT code, 3 runs (152 atoms): 22 to 25 s each on one H200.", "r²SCAN relaxation and single point, in our DFT code, 3 runs (152 atoms): 203 to 249 s each on 8 vCPUs (AMD EPYC).", "HSE06 relaxation and single point, in our DFT code, 3 runs (152 atoms): 19 to 22 s each on one H200.", "the whole cell's rough r²SCAN force constants, by finite differences, in our DFT code, 4 runs (152 atoms): 131 to 151 s each on one H200.", "the whole cell's rough r²SCAN force constants, by finite differences, in our DFT code, 3 runs (152 atoms): 136 to 153 s each on one H100.", "single points in r²SCAN, HSE06, DD-PBE0, HISS, with the search for lower states, in our DFT code, 4 runs (152 atoms): 35 to 69 s each on one H100."]}